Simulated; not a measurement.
{"subject": "a clean grain boundary", "material": "RhAl (CsCl type)", "boundary": "Σ25 (430)[001] symmetric tilt boundary", "method": "Plane-wave PAW DFT in our DFT code, at 0 K, without vibrations or spin–orbit coupling. The cell is a periodic bicrystal of 84 atoms, with two equivalent boundaries about 13 Å apart. r²SCAN relaxed its atoms (to 0.01 eV/Å, from a shaken start in place of the program's test for saddles) and its third vector, with the other two held at r²SCAN's bulk lattice. The boundary's energy is the bicrystal's excess over the perfect crystal, on the same k-points in the plane. The work of separation is the energy to part one boundary into two faces in the same repeat, so it has no plastic work and no larger reconstruction. The faces are as the cut leaves them, and may keep part of the boundary. r²SCAN relaxed the faces on a coarser mesh, and their energy is on the bicrystal's. The values in PBEsol and RPBE are single points on r²SCAN's structures, scaled evenly to each method's own bulk volume. The bicrystal's mesh has 80 k-points, a Gaussian smearing of 0.15 eV is extrapolated to none, and the smooth cutoff's middle is 450 eV in r²SCAN, 450 eV in PBEsol and 450 eV in RPBE. The search for lower electronic states was on for these energies.", "search": "Potentials only proposed the structures. 526 trials, many with annealing, varied the grains' slide and the boundary's number of atoms, in repeats of up to 2 coincidence cells, at the crystal's own composition. Most ran on the learned potential NEP89, and the learned potential PET-MAD ranked the best. The first two searches, which were independent, ended on the same energy. r²SCAN relaxed 4 candidates, and this is the lowest that ended soundly, or the simplest within 0.003 J/m² plus 0.7% of it. The cut is the weakest that the potential found among 71 flat and wavy ones, with the two weakest compared in r²SCAN.", "lab_check": "Our energies of conducting compounds' boundaries have no lab check, as we found no usable measurement.", "our_tests": "These are of samples from all our crystals. Of 62 boundaries searched again, about three times as long and from other seeds, 4 fell by 3 to 5% in energy and no other by over 1%. In 30, grains 1.7 times as thick changed the energy by 1.3% on average (at most 6.5%), and the excess volume by 0.03 Å (10% of its mean). Relaxing 13 again, with no symmetry and the program's own tolerances and test for saddles, left 12 within 0.5%, while one grain of the other transformed. On six, VASP's r²SCAN was within 3% of our DFT code's in the work of separation, and in the energy within 4%, or 0.003 J/m² for a twin of 0.02.", "doubts": ["Its work of separation is an upper bound, as a larger repeat or a further search may find a weaker cut.", "Some of these results are doubtful; see the notes after them."], "geometry": {"relation": "The upper grain is the lower one turned by 180° about the boundary's normal.", "disorientation_deg": 16.3, "lower_grain's_directions": {"x": "[001]", "y": "[3-40]"}, "r²SCAN_lattice_constants_A": [2.979, 2.979, 2.979], "in_series": ["symmetric tilt about [001], at 73.7° (the tilt angle, which is 0° on (100))"]}, "boundary_energy_J_m2": {"r²SCAN": 1.488, "PBEsol": 1.453, "RPBE": 1.272}, "work_of_separation_J_m2": {"r²SCAN": 2.86, "PBEsol": 3.04, "RPBE": 2.31}, "agreement": "The methods agree on the sign of the boundary's energy, and span 15% of r²SCAN's value. The methods agree on the sign of the work of separation, and span 26% of r²SCAN's value.", "r²SCAN_form": {"about": "A bond joins unlike atoms within 3.22 Å, so any between like atoms go uncounted. An atom is disturbed if its nearest shells, of twelve or more atoms, lie, as a root mean square, over a tenth of the shortest bond from their places in either grain. A hole's radius is the distance from its middle to the nearest nucleus. Counts are for one boundary.", "excess_volume_A3_per_A2": 0.36, "repeat_in_coincidence_cells": 1, "repeat's_area_A2": 44.4, "the_boundary's_plane_is": "no mirror or glide plane", "disturbed_atoms_per_nm2": 31.6, "net_bonds_missing_per_nm2": 13.5, "bonds_cut_in_separation_per_nm2": 22.5, "shortest_distances_A": {"bicrystal": {"Al–Al": 2.51, "Al–Rh": 2.44, "Rh–Rh": 2.67}, "bulk": {"Al–Al": 2.98, "Al–Rh": 2.58, "Rh–Rh": 2.98}}, "roomiest_hole's_radius_A": {"bicrystal": 2.21, "bulk": 1.67}}, "r²SCAN_sites": {"about": "The 12 most disturbed of the boundary's unlike sites, and then the bulk's.", "columns": ["element", "height_over_the_boundary_A", "in_each_repeat", "bonds", "shortest_bond_A", "mean_bond_A", "voronoi_volume_A3"], "rows": [["Al", -1.08, 1, 6, 2.5, 2.62, 14.5], ["Al", 1.4, 1, 6, 2.49, 2.55, 13.9], ["Rh", 0.6, 1, 8, 2.61, 2.69, 15.8], ["Rh", -1.26, 1, 6, 2.54, 2.59, 15.5], ["Rh", 1.69, 1, 6, 2.49, 2.52, 14.3], ["Rh", 0.13, 1, 6, 2.44, 2.47, 13.2], ["Al", 0.08, 1, 8, 2.73, 2.75, 15.9], ["Al", -2.54, 1, 6, 2.53, 2.59, 15.3], ["Al", 2.07, 1, 8, 2.45, 2.53, 12.6], ["Al", -1.77, 1, 8, 2.44, 2.56, 13.0], ["Rh", -3.07, 1, 8, 2.5, 2.56, 13.1], ["Rh", 0.09, 1, 8, 2.61, 2.65, 14.1], ["Rh", "bulk", null, 8, 2.58, 2.58, 13.2], ["Al", "bulk", null, 8, 2.58, 2.58, 13.2]]}, "r²SCAN_other_forms": [{"repeat_in_coincidence_cells": 2, "boundary_energy_J_m2": 1.506, "excess_volume_A3_per_A2": 0.38}, {"repeat_in_coincidence_cells": 1, "boundary_energy_J_m2": 1.524, "excess_volume_A3_per_A2": 0.39}], "r²SCAN_structure": {"about": "The relaxed bicrystal, in Cartesian Å. One boundary lies at z = 12.87, and the other at about 0.", "cell": [[2.979, 0.0, 0.0], [0.0, 14.893, 0.0], [0.0, 0.0, 25.742]], "atoms": ["Al 0.00 3.06 0.08", "Rh 1.49 0.76 0.09", "Al 0.00 13.52 0.10", "Rh 1.49 11.48 0.13", "Rh 1.49 5.29 0.60", "Al 0.00 7.33 1.40", "Rh 1.49 9.30 1.69", "Al 0.00 11.35 2.07", "Rh 1.49 13.48 2.20", "Al 0.00 0.67 2.24", "Rh 1.49 2.75 2.38", "Al 0.00 4.83 2.70", "Rh 1.49 6.89 3.37", "Al 0.00 9.01 3.67", "Rh 1.49 11.12 4.08", "Al 0.00 13.22 4.27", "Rh 1.49 0.42 4.42", "Al 0.00 2.49 4.56", "Rh 1.49 4.52 4.91", "Al 0.00 6.62 5.38", "Rh 1.49 8.75 5.75", "Al 0.00 10.84 6.12", "Rh 1.49 12.92 6.36", "Al 0.00 0.11 6.54", "Rh 1.49 2.19 6.73", "Al 0.00 4.26 7.00", "Rh 1.49 6.33 7.42", "Al 0.00 8.44 7.77", "Rh 1.49 10.57 8.18", "Al 0.00 12.62 8.52", "Rh 1.49 14.70 8.63", "Al 0.00 1.89 8.83", "Rh 1.49 3.98 9.09", "Al 0.00 6.10 9.57", "Rh 1.49 8.22 9.80", "Al 0.00 10.28 10.33", "Rh 1.49 12.29 10.67", "Al 0.00 14.38 10.80", "Rh 1.49 1.56 10.88", "Al 0.00 3.76 11.10", "Rh 1.49 5.85 11.61", "Al 0.00 7.98 11.80", "Al 0.00 11.84 12.95", "Rh 1.49 14.13 12.96", "Al 0.00 1.38 12.97", "Rh 1.49 3.42 13.01", "Rh 1.49 9.60 13.48", "Al 0.00 7.57 14.27", "Rh 1.49 5.59 14.56", "Al 0.00 3.54 14.94", "Rh 1.49 1.41 15.07", "Al 0.00 14.22 15.11", "Rh 1.49 12.15 15.25", "Al 0.00 10.06 15.57", "Rh 1.49 8.00 16.24", "Al 0.00 5.89 16.54", "Rh 1.49 3.77 16.95", "Al 0.00 1.68 17.14", "Rh 1.49 14.48 17.29", "Al 0.00 12.41 17.43", "Rh 1.49 10.37 17.78", "Al 0.00 8.27 18.25", "Rh 1.49 6.15 18.62", "Al 0.00 4.06 18.99", "Rh 1.49 1.97 19.23", "Al 0.00 14.78 19.41", "Rh 1.49 12.70 19.60", "Al 0.00 10.63 19.88", "Rh 1.49 8.56 20.29", "Al 0.00 6.45 20.64", "Rh 1.49 4.33 21.05", "Al 0.00 2.27 21.39", "Rh 1.49 0.19 21.50", "Al 0.00 13.00 21.70", "Rh 1.49 10.91 21.96", "Al 0.00 8.80 22.44", "Rh 1.49 6.67 22.67", "Al 0.00 4.61 23.21", "Rh 1.49 2.60 23.54", "Al 0.00 0.51 23.68", "Rh 1.49 13.33 23.75", "Al 0.00 11.13 23.98", "Rh 1.49 9.04 24.48", "Al 0.00 6.91 24.67"]}, "notes_on_the_results": {"doubts": ["The grains are distorted even in their middles (an atom's neighbours lie up to 0.13 Å from their places), so the two boundaries interact. ", "Its other forms may differ from it only in their grains' thickness."]}, "run_times": ["search for the boundary's low forms, on the learned potential NEP89 (in LAMMPS) and the learned potential PET-MAD, 2 runs: 328 to 332 s each on 16 vCPUs (AMD EPYC).", "r²SCAN relaxation of the bulk, in our DFT code (2 atoms): 17 s on 16 vCPUs (AMD EPYC).", "r²SCAN relaxation of one form of the boundary, with single points of it and of the perfect crystal, in our DFT code, 3 runs (84 to 92 atoms): 187 to 339 s each on 16 vCPUs (AMD EPYC).", "r²SCAN relaxation of one form of the boundary, with single points of it and of the perfect crystal, in our DFT code (164 atoms): 305 s on 32 vCPUs (AMD EPYC).", "r²SCAN single points of the bicrystal and the perfect crystal, in our DFT code, 2 runs (84 to 88 atoms): 682 to 697 s each on 16 vCPUs (AMD EPYC).", "search for the weakest cut, on the learned potential PET-MAD (84 atoms): 116 s on 16 vCPUs (AMD EPYC).", "r²SCAN relaxation and single point of the cleaved cell, in our DFT code, 2 runs (84 atoms): 761 to 809 s each on 16 vCPUs (AMD EPYC).", "PBEsol relaxation of the bulk, in our DFT code (2 atoms): 13 s on 16 vCPUs (AMD EPYC).", "PBEsol single points of the bicrystal and the perfect crystal, in our DFT code (84 atoms): 281 s on 16 vCPUs (AMD EPYC).", "PBEsol single point of the cleaved cell, in our DFT code (84 atoms): 358 s on 16 vCPUs (AMD EPYC).", "RPBE relaxation of the bulk, in our DFT code (2 atoms): 14 s on 16 vCPUs (AMD EPYC).", "RPBE single points of the bicrystal and the perfect crystal, in our DFT code (84 atoms): 300 s on 16 vCPUs (AMD EPYC).", "RPBE single point of the cleaved cell, in our DFT code (84 atoms): 364 s on 16 vCPUs (AMD EPYC).", "r²SCAN single points of the bicrystal and the perfect crystal, in our DFT code (164 atoms): 1,626 s on 32 vCPUs (AMD EPYC)."]}